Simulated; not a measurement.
{"series": "Thermal ALD from [CuI]3 and Al(CH3)3 and then H2", "what_changes": "the film or its face", "about": "These values are gathered from the members' own records, and the series may have further members that aren't given here. A pair of members is compared in the methods that have both. The methods disagree on it if two put it in opposite orders, each by more than any stated margin, and it's otherwise too close to tell if one is within that margin. Signs are counted likewise. A percentage is null where the mean size is within the margin. Agreement between methods doesn't show that they're right.", "quantities": [{"quantity": "the lowest temperature at which the film grows, limited or not, in K", "methods_and_checks": ["Our own mean-field simulations of thermal ALD on one face of the film, every 25 °C from 50 to 650 °C, with rate constants from plane-wave DFT: rev-vdW-DF2's structures and vibrations, and each functional's single points. Doses are 10 Pa of the precursor for 2 s and 100 Pa of each co-reactant for 10 s. optB88-vdW is close kin to rev-vdW-DF2, and RPBE has no dispersion, which can give a molecule a false barrier to landing. The model has only the film's own surface and buries free carbon only where a quantity says so, so it can miss the decomposition that ends a real window. It assumes that by-products never return, so that an uphill cycle can run, that a dose of Si or B limits itself, and that just one layer of a compound film can react in a cycle, and mixes freely. It also assumes that H and a co-reactant's own species don't crowd the precursor's, though in DFT's layers they do. Many windows rest on that, so a note gives rev-vdW-DF2's value with shared crowding where it differs. Each cycle has its own list of steps, whose choice can change a carbon-bearing precursor's growth hundreds of times, and decide whether there is any. A full layer can jam, since a step's products need their whole size in it, which can give a false lack of growth. Growth can be very sensitive to those sizes: making one residue 7% smaller cut one cycle's a hundredfold, and giving fragments that differ only in H their own sizes, in place of one, moved some onsets by over 200 K, in several functionals alike. Growth counts as the film's where it's near its composition, the precursor doesn't go on depositing with its residues, and no one foreign solid stays favoured, with over one atom a nm² of its foreign elements on the face, through all the doses (in unlimited growth, the precursor's) of the last cycle, or of most of the last ones where they swing. One usually is after some dose, so a real film may be impure. Growth doesn't count as self-limited where a longer dose of the precursor, or of a co-reactant with Al or Zn, was found to raise the deposit steeply, to several layers. All four functionals put every checked deposition from a halide, a carbonyl or RuO4 too far uphill, by about half of its enthalpy's mean size, so a lack of growth, or etching, may be false even where they agree. This model missed our pass mark against published processes (70% of each outcome right, and temperatures within 50 K, better than guessing their median and 75% in order). So did an earlier version, whose cases guided its changes. It ran at its own doses, on flat faces, and is fitted to no case, but wasn't built blind to any. Growth counted, self-limited or not, at any temperature that the paper tried, unless one foreign solid stayed favoured. The figures are rev-vdW-DF2's. Its new cases are too few for a pass. Of 6 processes that grew the metal, it grew it in 3, but all of those are just old cases with one more dose. In 6 that grew an oxide or a nitride, it grew no metal, but nothing else either. For 7 precursors, its temperatures of decomposition were a mean 219 K from the published ones (42% of the absolute temperature; +162 K with its sign), or 120 K (23%; +40 K) if their carbon can become graphite, against 85 K for guessing their median. Many of the published ones are only upper bounds, and one is disputed. On the old cases, which are no test of the changes, it grew the metal in 19 of the 24 that did (RPBE in 4, and rev-vdW-DF2 in 2 if every adsorbate crowds every other), and wrongly in 3 of the 11 that didn't. It was off by 78 K (16%; +58 K) in 18 lowest reported temperatures of growth, against 47 K for guessing, and by 267 K (50%; +255 K) in 8 of decomposition, or 126 K (24%; +37 K) with graphite, against 86 K. Temperatures outside 50 to 650 °C count as those ends, and without graphite 9 of the 15 precursors didn't decompose below 650 °C. Most of the processes that grew the metal burn the ligands of Ru, Rh or Ir, and none confirms the model's growth from a chloride, or of a silicide or an aluminide. The model also missed our pass mark on published processes for Co, Cu, Ni, Pt, W and four nitrides, with no silicide or aluminide among them. They were listed beforehand, but the model was then changed after runs on closely related cycles, and a few weren't calculated. In rev-vdW-DF2 it grew the metal in 13 of 15 that did (7 if every adsorbate crowds every other, and 4 in RPBE), though two of those were only a Cu precursor's own decomposition. The count stayed at 13 until more of nitrogen's steps were added, which made it 14, but that came after these results had been seen, so the gain is no test. It grew the metal in just 2 of 12 more that had been set aside as poorer tests. It grew a conducting nitride in 2 of 10 that did, and only from 450 °C. Of 28 that gave an oxide, another nitride or nothing, it wrongly grew the conductor in 11 (4 with that crowding), and nothing in 14. With O₂ or O₃ as the only co-reactant, all 12 processes of Co, Cu, Ni and W really gave oxides, but it gave the metal in 7. It was off by a mean 122 K (23% of the absolute temperature; +89 K with its sign) in 11 lowest reported temperatures of growth, most of all on the nitrides, against 79 K for guessing their median. In 11 temperatures of decomposition, many only bounds and none on Cu or Ni, it was off by 264 K (51%; +264 K), or 135 K (26%; +84 K) with graphite, against 66 K. Those figures count as 650 °C the 2 that didn't grow below that, and the 7 that didn't decompose (1 with graphite)."], "members": [{"member": "η₂-CuAl(001)", "note": "None up to 923 K in rev-vdW-DF2 and optB88-vdW. For this halide the functionals may err downhill. rev-vdW-DF2's enthalpy of 1/4 [CuI]4(g) → Cu(s) + 1/2 I2(g) at 25 °C is 0.16 eV, 62% under ωB97M-V's 0.42 (which uses the metal's measured sublimation), and optB88-vdW's is near it. So their growth, above all by the precursor alone, may be false or begin too cold. Any metal from the precursor by itself grows at this compound face's rates, though it would soon cover the face, so such growth may be false. In rev-vdW-DF2 CuI's dose is over 10,000 times its vapour pressure at 50 to 175 °C, so it would probably just condense there. The model doesn't let it, so any growth there may be false. Near or below the simulated amounts of CH3*, DFT's layers rebuild the face or react, so their saturation is unsure, and a real face may go on reacting.", "r²SCAN+rVV10": 898.0, "RPBE": 648.0}, {"member": "θ-CuAl₂(001)", "note": "None up to 923 K in rev-vdW-DF2, optB88-vdW and RPBE. For this halide the functionals may err downhill. rev-vdW-DF2's enthalpy of 1/4 [CuI]4(g) → Cu(s) + 1/2 I2(g) at 25 °C is 0.16 eV, 62% under ωB97M-V's 0.42 (which uses the metal's measured sublimation), and optB88-vdW's is near it. So their growth, above all by the precursor alone, may be false or begin too cold. Any metal from the precursor by itself grows at this compound face's rates, though it would soon cover the face, so such growth may be false. In rev-vdW-DF2 CuI's dose is over 10,000 times its vapour pressure at 50 to 175 °C, so it would probably just condense there. The model doesn't let it, so any growth there may be false. Growth counts as self-limited at 275 to 300 °C in r²SCAN+rVV10, though it's unlimited at a lower temperature. Only thresholds tell the two apart, so it may still rise in step with the dose. Near or below the simulated amounts of Cu*, CH3* and CH*, DFT's layers rebuild the face or react, so their saturation is unsure, and a real face may go on reacting.", "r²SCAN+rVV10": 698.0}, {"member": "θ-CuAl₂(101)", "note": "None up to 923 K in rev-vdW-DF2 and optB88-vdW. For this halide the functionals may err downhill. rev-vdW-DF2's enthalpy of 1/4 [CuI]4(g) → Cu(s) + 1/2 I2(g) at 25 °C is 0.16 eV, 62% under ωB97M-V's 0.42 (which uses the metal's measured sublimation), and optB88-vdW's is near it. So their growth, above all by the precursor alone, may be false or begin too cold. Any metal from the precursor by itself grows at this compound face's rates, though it would soon cover the face, so such growth may be false. In rev-vdW-DF2 CuI's dose is over 10,000 times its vapour pressure at 50 to 175 °C, so it would probably just condense there. The model doesn't let it, so any growth there may be false. Near or below the simulated amounts of Cu* and I*, DFT's layers rebuild the face or react, so their saturation is unsure, and a real face may go on reacting.", "r²SCAN+rVV10": 798.0, "RPBE": 723.0}], "agreement": {"margin": 25.0, "RPBE against r²SCAN+rVV10": {"on_each_member's_sign": {"agree": 2, "disagree": 0}, "on_each_pair's_order": {"agree": 0, "disagree": 1}, "mean_difference": -162.0, "mean_absolute_difference_as_percent_of_the_mean_size": 19.2, "mean_absolute_difference_in_changes_between_members_as_percent_of_their_mean_size": 175.0}}}, {"quantity": "the lowest temperature at which the precursor by itself goes on depositing its metal, or a carbide, nitride, oxide or phosphide of it, in K", "methods_and_checks": ["Our own mean-field simulations of thermal ALD on one face of the film, every 25 °C from 50 to 650 °C, with rate constants from plane-wave DFT: rev-vdW-DF2's structures and vibrations, and each functional's single points. Doses are 10 Pa of the precursor for 2 s and 100 Pa of each co-reactant for 10 s. optB88-vdW is close kin to rev-vdW-DF2, and RPBE has no dispersion, which can give a molecule a false barrier to landing. The model has only the film's own surface and buries free carbon only where a quantity says so, so it can miss the decomposition that ends a real window. It assumes that by-products never return, so that an uphill cycle can run, that a dose of Si or B limits itself, and that just one layer of a compound film can react in a cycle, and mixes freely. It also assumes that H and a co-reactant's own species don't crowd the precursor's, though in DFT's layers they do. Many windows rest on that, so a note gives rev-vdW-DF2's value with shared crowding where it differs. Each cycle has its own list of steps, whose choice can change a carbon-bearing precursor's growth hundreds of times, and decide whether there is any. A full layer can jam, since a step's products need their whole size in it, which can give a false lack of growth. Growth can be very sensitive to those sizes: making one residue 7% smaller cut one cycle's a hundredfold, and giving fragments that differ only in H their own sizes, in place of one, moved some onsets by over 200 K, in several functionals alike. Growth counts as the film's where it's near its composition, the precursor doesn't go on depositing with its residues, and no one foreign solid stays favoured, with over one atom a nm² of its foreign elements on the face, through all the doses (in unlimited growth, the precursor's) of the last cycle, or of most of the last ones where they swing. One usually is after some dose, so a real film may be impure. Growth doesn't count as self-limited where a longer dose of the precursor, or of a co-reactant with Al or Zn, was found to raise the deposit steeply, to several layers. All four functionals put every checked deposition from a halide, a carbonyl or RuO4 too far uphill, by about half of its enthalpy's mean size, so a lack of growth, or etching, may be false even where they agree. This model missed our pass mark against published processes (70% of each outcome right, and temperatures within 50 K, better than guessing their median and 75% in order). So did an earlier version, whose cases guided its changes. It ran at its own doses, on flat faces, and is fitted to no case, but wasn't built blind to any. Growth counted, self-limited or not, at any temperature that the paper tried, unless one foreign solid stayed favoured. The figures are rev-vdW-DF2's. Its new cases are too few for a pass. Of 6 processes that grew the metal, it grew it in 3, but all of those are just old cases with one more dose. In 6 that grew an oxide or a nitride, it grew no metal, but nothing else either. For 7 precursors, its temperatures of decomposition were a mean 219 K from the published ones (42% of the absolute temperature; +162 K with its sign), or 120 K (23%; +40 K) if their carbon can become graphite, against 85 K for guessing their median. Many of the published ones are only upper bounds, and one is disputed. On the old cases, which are no test of the changes, it grew the metal in 19 of the 24 that did (RPBE in 4, and rev-vdW-DF2 in 2 if every adsorbate crowds every other), and wrongly in 3 of the 11 that didn't. It was off by 78 K (16%; +58 K) in 18 lowest reported temperatures of growth, against 47 K for guessing, and by 267 K (50%; +255 K) in 8 of decomposition, or 126 K (24%; +37 K) with graphite, against 86 K. Temperatures outside 50 to 650 °C count as those ends, and without graphite 9 of the 15 precursors didn't decompose below 650 °C. Most of the processes that grew the metal burn the ligands of Ru, Rh or Ir, and none confirms the model's growth from a chloride, or of a silicide or an aluminide. The model also missed our pass mark on published processes for Co, Cu, Ni, Pt, W and four nitrides, with no silicide or aluminide among them. They were listed beforehand, but the model was then changed after runs on closely related cycles, and a few weren't calculated. In rev-vdW-DF2 it grew the metal in 13 of 15 that did (7 if every adsorbate crowds every other, and 4 in RPBE), though two of those were only a Cu precursor's own decomposition. The count stayed at 13 until more of nitrogen's steps were added, which made it 14, but that came after these results had been seen, so the gain is no test. It grew the metal in just 2 of 12 more that had been set aside as poorer tests. It grew a conducting nitride in 2 of 10 that did, and only from 450 °C. Of 28 that gave an oxide, another nitride or nothing, it wrongly grew the conductor in 11 (4 with that crowding), and nothing in 14. With O₂ or O₃ as the only co-reactant, all 12 processes of Co, Cu, Ni and W really gave oxides, but it gave the metal in 7. It was off by a mean 122 K (23% of the absolute temperature; +89 K with its sign) in 11 lowest reported temperatures of growth, most of all on the nitrides, against 79 K for guessing their median. In 11 temperatures of decomposition, many only bounds and none on Cu or Ni, it was off by 264 K (51%; +264 K), or 135 K (26%; +84 K) with graphite, against 66 K. Those figures count as 650 °C the 2 that didn't grow below that, and the 7 that didn't decompose (1 with graphite)."], "members": [{"member": "η₂-CuAl(001)", "note": "For this halide the functionals may err downhill. rev-vdW-DF2's enthalpy of 1/4 [CuI]4(g) → Cu(s) + 1/2 I2(g) at 25 °C is 0.16 eV, 62% under ωB97M-V's 0.42 (which uses the metal's measured sublimation), and optB88-vdW's is near it. So their growth, above all by the precursor alone, may be false or begin too cold. Any metal from the precursor by itself grows at this compound face's rates, though it would soon cover the face, so such growth may be false. In rev-vdW-DF2 CuI's dose is over 10,000 times its vapour pressure at 50 to 175 °C, so it would probably just condense there. The model doesn't let it, so any growth there may be false.", "rev-vdW-DF2": 348.0, "r²SCAN+rVV10": 398.0, "optB88-vdW": 373.0, "RPBE": 498.0}, {"member": "θ-CuAl₂(001)", "note": "For this halide the functionals may err downhill. rev-vdW-DF2's enthalpy of 1/4 [CuI]4(g) → Cu(s) + 1/2 I2(g) at 25 °C is 0.16 eV, 62% under ωB97M-V's 0.42 (which uses the metal's measured sublimation), and optB88-vdW's is near it. So their growth, above all by the precursor alone, may be false or begin too cold. Any metal from the precursor by itself grows at this compound face's rates, though it would soon cover the face, so such growth may be false. In rev-vdW-DF2 CuI's dose is over 10,000 times its vapour pressure at 50 to 175 °C, so it would probably just condense there. The model doesn't let it, so any growth there may be false. Near or below the simulated amounts of Cu*, DFT's layers rebuild the face or react, so their saturation is unsure, and a real face may go on reacting.", "rev-vdW-DF2": 398.0, "r²SCAN+rVV10": 498.0, "optB88-vdW": 398.0, "RPBE": 498.0}, {"member": "θ-CuAl₂(101)", "note": "Perhaps lower in rev-vdW-DF2 and r²SCAN+rVV10. For this halide the functionals may err downhill. rev-vdW-DF2's enthalpy of 1/4 [CuI]4(g) → Cu(s) + 1/2 I2(g) at 25 °C is 0.16 eV, 62% under ωB97M-V's 0.42 (which uses the metal's measured sublimation), and optB88-vdW's is near it. So their growth, above all by the precursor alone, may be false or begin too cold. Any metal from the precursor by itself grows at this compound face's rates, though it would soon cover the face, so such growth may be false. In rev-vdW-DF2 CuI's dose is over 10,000 times its vapour pressure at 50 to 175 °C, so it would probably just condense there. The model doesn't let it, so any growth there may be false. Near or below the simulated amounts of Cu* and I*, DFT's layers rebuild the face or react, so their saturation is unsure, and a real face may go on reacting.", "rev-vdW-DF2": 323.0, "r²SCAN+rVV10": 323.0, "optB88-vdW": 348.0, "RPBE": 498.0}], "agreement": {"margin": 25.0, "all methods but RPBE": {"on_each_member's_sign": {"agree": 3, "disagree": 0}, "on_each_pair's_order": {"agree": 1, "disagree": 0, "too_close_to_tell": 2}}, "all methods": {"on_each_member's_sign": {"agree": 3, "disagree": 0}, "on_each_pair's_order": {"agree": 0, "disagree": 0, "too_close_to_tell": 3}}, "r²SCAN+rVV10 against rev-vdW-DF2": {"on_each_member's_sign": {"agree": 3, "disagree": 0}, "on_each_pair's_order": {"agree": 2, "disagree": 0, "too_close_to_tell": 1}, "mean_difference": 50.0, "mean_absolute_difference_as_percent_of_the_mean_size": 14.0, "mean_absolute_difference_in_changes_between_members_as_percent_of_their_mean_size": 133.3}, "optB88-vdW against rev-vdW-DF2": {"on_each_member's_sign": {"agree": 3, "disagree": 0}, "on_each_pair's_order": {"agree": 1, "disagree": 0, "too_close_to_tell": 2}, "mean_difference": 16.7, "mean_absolute_difference_as_percent_of_the_mean_size": 4.7, "mean_absolute_difference_in_changes_between_members_as_percent_of_their_mean_size": 33.3}, "RPBE against rev-vdW-DF2": {"on_each_member's_sign": {"agree": 3, "disagree": 0}, "on_each_pair's_order": {"agree": 0, "disagree": 0, "too_close_to_tell": 3}, "mean_difference": 142.0, "mean_absolute_difference_as_percent_of_the_mean_size": 39.8, "mean_absolute_difference_in_changes_between_members_as_percent_of_their_mean_size": 100.0}}}, {"quantity": "the width of the film's window of self-limited growth up to 400 °C, in K (25 for each temperature in it)", "methods_and_checks": ["Our own mean-field simulations of thermal ALD on one face of the film, every 25 °C from 50 to 650 °C, with rate constants from plane-wave DFT: rev-vdW-DF2's structures and vibrations, and each functional's single points. Doses are 10 Pa of the precursor for 2 s and 100 Pa of each co-reactant for 10 s. optB88-vdW is close kin to rev-vdW-DF2, and RPBE has no dispersion, which can give a molecule a false barrier to landing. The model has only the film's own surface and buries free carbon only where a quantity says so, so it can miss the decomposition that ends a real window. It assumes that by-products never return, so that an uphill cycle can run, that a dose of Si or B limits itself, and that just one layer of a compound film can react in a cycle, and mixes freely. It also assumes that H and a co-reactant's own species don't crowd the precursor's, though in DFT's layers they do. Many windows rest on that, so a note gives rev-vdW-DF2's value with shared crowding where it differs. Each cycle has its own list of steps, whose choice can change a carbon-bearing precursor's growth hundreds of times, and decide whether there is any. A full layer can jam, since a step's products need their whole size in it, which can give a false lack of growth. Growth can be very sensitive to those sizes: making one residue 7% smaller cut one cycle's a hundredfold, and giving fragments that differ only in H their own sizes, in place of one, moved some onsets by over 200 K, in several functionals alike. Growth counts as the film's where it's near its composition, the precursor doesn't go on depositing with its residues, and no one foreign solid stays favoured, with over one atom a nm² of its foreign elements on the face, through all the doses (in unlimited growth, the precursor's) of the last cycle, or of most of the last ones where they swing. One usually is after some dose, so a real film may be impure. Growth doesn't count as self-limited where a longer dose of the precursor, or of a co-reactant with Al or Zn, was found to raise the deposit steeply, to several layers. All four functionals put every checked deposition from a halide, a carbonyl or RuO4 too far uphill, by about half of its enthalpy's mean size, so a lack of growth, or etching, may be false even where they agree. This model missed our pass mark against published processes (70% of each outcome right, and temperatures within 50 K, better than guessing their median and 75% in order). So did an earlier version, whose cases guided its changes. It ran at its own doses, on flat faces, and is fitted to no case, but wasn't built blind to any. Growth counted, self-limited or not, at any temperature that the paper tried, unless one foreign solid stayed favoured. The figures are rev-vdW-DF2's. Its new cases are too few for a pass. Of 6 processes that grew the metal, it grew it in 3, but all of those are just old cases with one more dose. In 6 that grew an oxide or a nitride, it grew no metal, but nothing else either. For 7 precursors, its temperatures of decomposition were a mean 219 K from the published ones (42% of the absolute temperature; +162 K with its sign), or 120 K (23%; +40 K) if their carbon can become graphite, against 85 K for guessing their median. Many of the published ones are only upper bounds, and one is disputed. On the old cases, which are no test of the changes, it grew the metal in 19 of the 24 that did (RPBE in 4, and rev-vdW-DF2 in 2 if every adsorbate crowds every other), and wrongly in 3 of the 11 that didn't. It was off by 78 K (16%; +58 K) in 18 lowest reported temperatures of growth, against 47 K for guessing, and by 267 K (50%; +255 K) in 8 of decomposition, or 126 K (24%; +37 K) with graphite, against 86 K. Temperatures outside 50 to 650 °C count as those ends, and without graphite 9 of the 15 precursors didn't decompose below 650 °C. Most of the processes that grew the metal burn the ligands of Ru, Rh or Ir, and none confirms the model's growth from a chloride, or of a silicide or an aluminide. The model also missed our pass mark on published processes for Co, Cu, Ni, Pt, W and four nitrides, with no silicide or aluminide among them. They were listed beforehand, but the model was then changed after runs on closely related cycles, and a few weren't calculated. In rev-vdW-DF2 it grew the metal in 13 of 15 that did (7 if every adsorbate crowds every other, and 4 in RPBE), though two of those were only a Cu precursor's own decomposition. The count stayed at 13 until more of nitrogen's steps were added, which made it 14, but that came after these results had been seen, so the gain is no test. It grew the metal in just 2 of 12 more that had been set aside as poorer tests. It grew a conducting nitride in 2 of 10 that did, and only from 450 °C. Of 28 that gave an oxide, another nitride or nothing, it wrongly grew the conductor in 11 (4 with that crowding), and nothing in 14. With O₂ or O₃ as the only co-reactant, all 12 processes of Co, Cu, Ni and W really gave oxides, but it gave the metal in 7. It was off by a mean 122 K (23% of the absolute temperature; +89 K with its sign) in 11 lowest reported temperatures of growth, most of all on the nitrides, against 79 K for guessing their median. In 11 temperatures of decomposition, many only bounds and none on Cu or Ni, it was off by 264 K (51%; +264 K), or 135 K (26%; +84 K) with graphite, against 66 K. Those figures count as 650 °C the 2 that didn't grow below that, and the 7 that didn't decompose (1 with graphite)."], "members": [{"member": "η₂-CuAl(001)", "note": "For this halide the functionals may err downhill. rev-vdW-DF2's enthalpy of 1/4 [CuI]4(g) → Cu(s) + 1/2 I2(g) at 25 °C is 0.16 eV, 62% under ωB97M-V's 0.42 (which uses the metal's measured sublimation), and optB88-vdW's is near it. So their growth, above all by the precursor alone, may be false or begin too cold. Any metal from the precursor by itself grows at this compound face's rates, though it would soon cover the face, so such growth may be false. In rev-vdW-DF2 CuI's dose is over 10,000 times its vapour pressure at 50 to 175 °C, so it would probably just condense there. The model doesn't let it, so any growth there may be false. Near or below the simulated amounts of CH3*, DFT's layers rebuild the face or react, so their saturation is unsure, and a real face may go on reacting.", "rev-vdW-DF2": 0.0, "r²SCAN+rVV10": 0.0, "optB88-vdW": 0.0, "RPBE": 0.0}, {"member": "θ-CuAl₂(001)", "note": "For this halide the functionals may err downhill. rev-vdW-DF2's enthalpy of 1/4 [CuI]4(g) → Cu(s) + 1/2 I2(g) at 25 °C is 0.16 eV, 62% under ωB97M-V's 0.42 (which uses the metal's measured sublimation), and optB88-vdW's is near it. So their growth, above all by the precursor alone, may be false or begin too cold. Any metal from the precursor by itself grows at this compound face's rates, though it would soon cover the face, so such growth may be false. In rev-vdW-DF2 CuI's dose is over 10,000 times its vapour pressure at 50 to 175 °C, so it would probably just condense there. The model doesn't let it, so any growth there may be false. Growth counts as self-limited at 275 to 300 °C in r²SCAN+rVV10, though it's unlimited at a lower temperature. Only thresholds tell the two apart, so it may still rise in step with the dose. Near or below the simulated amounts of Cu*, CH3* and CH*, DFT's layers rebuild the face or react, so their saturation is unsure, and a real face may go on reacting.", "rev-vdW-DF2": 0.0, "r²SCAN+rVV10": 0.0, "optB88-vdW": 0.0, "RPBE": 0.0}, {"member": "θ-CuAl₂(101)", "note": "For this halide the functionals may err downhill. rev-vdW-DF2's enthalpy of 1/4 [CuI]4(g) → Cu(s) + 1/2 I2(g) at 25 °C is 0.16 eV, 62% under ωB97M-V's 0.42 (which uses the metal's measured sublimation), and optB88-vdW's is near it. So their growth, above all by the precursor alone, may be false or begin too cold. Any metal from the precursor by itself grows at this compound face's rates, though it would soon cover the face, so such growth may be false. In rev-vdW-DF2 CuI's dose is over 10,000 times its vapour pressure at 50 to 175 °C, so it would probably just condense there. The model doesn't let it, so any growth there may be false. Near or below the simulated amounts of Cu* and I*, DFT's layers rebuild the face or react, so their saturation is unsure, and a real face may go on reacting.", "rev-vdW-DF2": 0.0, "r²SCAN+rVV10": 0.0, "optB88-vdW": 0.0, "RPBE": 0.0}], "agreement": {"margin": 25.0, "all methods but RPBE": {"on_each_member's_sign": {"agree": 0, "disagree": 0, "too_close_to_tell": 3}, "on_each_pair's_order": {"agree": 0, "disagree": 0, "too_close_to_tell": 3}}, "all methods": {"on_each_member's_sign": {"agree": 0, "disagree": 0, "too_close_to_tell": 3}, "on_each_pair's_order": {"agree": 0, "disagree": 0, "too_close_to_tell": 3}}, "r²SCAN+rVV10 against rev-vdW-DF2": {"on_each_member's_sign": {"agree": 0, "disagree": 0, "too_close_to_tell": 3}, "on_each_pair's_order": {"agree": 0, "disagree": 0, "too_close_to_tell": 3}, "mean_difference": 0.0, "mean_absolute_difference_as_percent_of_the_mean_size": null, "mean_absolute_difference_in_changes_between_members_as_percent_of_their_mean_size": null}, "optB88-vdW against rev-vdW-DF2": {"on_each_member's_sign": {"agree": 0, "disagree": 0, "too_close_to_tell": 3}, "on_each_pair's_order": {"agree": 0, "disagree": 0, "too_close_to_tell": 3}, "mean_difference": 0.0, "mean_absolute_difference_as_percent_of_the_mean_size": null, "mean_absolute_difference_in_changes_between_members_as_percent_of_their_mean_size": null}, "RPBE against rev-vdW-DF2": {"on_each_member's_sign": {"agree": 0, "disagree": 0, "too_close_to_tell": 3}, "on_each_pair's_order": {"agree": 0, "disagree": 0, "too_close_to_tell": 3}, "mean_difference": 0.0, "mean_absolute_difference_as_percent_of_the_mean_size": null, "mean_absolute_difference_in_changes_between_members_as_percent_of_their_mean_size": null}}}]}